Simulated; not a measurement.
{"formula": "Y8As3Se5", "space_group": "R-3m", "property": "plasma frequency and Fermi velocity", "method": {"name": "r²SCAN", "program": "The DFT code and BoltzTraP2 26.3.1", "known_error": "In our tests on 28 metals, its plasma frequencies missed the measured ones by 13% in the median and were mostly too high, most of all in the magnets Fe and FeSn, at 1.7 and 2.6 times the measured."}, "notes": ["The sums over the Fermi surface are at 300 K, without spin–orbit coupling. The plasma frequency is Drude's, unscreened. All electrons are taken to have one mean free path λ, which isn't calculated. Correlations that make electrons heavier are left out."], "caution": "Some of these results are doubtful; see the notes after them.", "values": {"plasma_frequency_eV": 4.19, "rms_fermi_velocity_1e5_m_per_s": 6.66, "resistivity_times_mean_free_path_1e-16_ohm_m2": 19.7, "lowest_plasma_frequency_eV": 4.0, "highest_plasma_frequency_eV": 4.29, "resistivity_times_mean_free_path_along_best_axis_1e-16_ohm_m2": 18.9, "resistivity_times_mean_free_path_along_worst_axis_1e-16_ohm_m2": 21.6}, "structure": {"cell": {"a": 8.18, "c": 20.102}, "sites": [["Y", "6c", 0, 0, 0.2456], ["Y", "18h", 0.1633, 0.8367, 0.0868], ["As", "9d", 0.5, 0, 0.5], ["Se", "3a", 0, 0, 0], ["Se", "3b", 0, 0, 0.5], ["Se", "9e", 0.5, 0, 0]], "relaxed_in": "r²SCAN", "starting_structure": "a guess, made by putting other elements into another crystal's structure, and relaxing or resizing it with learned potentials"}, "ground_state": {"method": "r²SCAN", "program": "dft", "energy_above_hull_meV_per_atom": 0, "magnetic_order": "none"}, "notes_on_the_results": {"notes": ["The plasma frequency is 4.29 eV in the ab plane and 4.00 along c, with a root mean square of 4.19. On their own k-mesh, these sums have 0.37 states per eV and atom at the Fermi level.", "The resistivity times λ is 18.9 × 10⁻¹⁶ Ω m² in the ab plane and 21.6 along c, with a harmonic mean of 19.7.", "A check of the slopes at some points suggests that the interpolation makes the plasma frequency about 4% too low."]}, "run_times": {"this_property": ["r²SCAN single point with band energies, 20 runs (16 atoms, 5×5×5 k-mesh): from 11 s (bands at 32 k-points) to 2.5 min (bands at 1,445 k-points) on 16 vCPUs (AMD EPYC), summing to 23 min.", "BoltzTraP2, band interpolation and Boltzmann transport, 6 runs (16 atoms, 6 bands): from 5 s (32 irreducible k-points) to 69 s (3,009 irreducible k-points) on 4 vCPUs (AMD EPYC), summing to 1.7 min.", "BoltzTraP2, band interpolation and Boltzmann transport (16 atoms, 6 bands, 8,672 irreducible k-points): 4.8 min on 32 vCPUs (AMD EPYC).", "Together these used 8.8 vCPU-hours."]}}